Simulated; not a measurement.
{"formula": "KTlTe5", "space_group": "Cm", "property": "band gap", "method": {"name": "HSE06, without phonons or spin–orbit coupling, but for the values that name the coupling", "program": "dft", "known_error": "In our tests on 27 semiconductors to which it gave under 1 eV, HSE06 missed the measured gap by 0.2 eV on average."}, "notes": ["HSE06's band edges were sought on its k-mesh, at points where the ground state's bands lie at or near their edges, and where its own levels pointed to a narrower gap. So a place that symmetry doesn't fix is usually taken from those bands, and is only rough.", "The change that spin–orbit coupling makes to the gap is from HSE06 made self-consistent with it.", "Coordinates of k are in the reciprocal axes of the conventional cell."], "caution": "Some of these results are doubtful; see the notes after them.", "structure": {"cell": {"a": 11.158, "b": 8.833, "c": 5.655, "beta": 115.95}, "sites": [["K", "2a", 0, 0, 0], ["Tl", "2a", 0.3788, 0, 0.7079], ["Te", "2a", 0.6837, 0, 0.3367], ["Te", "4b", 0.0825, 0.2528, 0.5793], ["Te", "4b", 0.278, 0.2474, 0.1028]], "relaxed_in": "r²SCAN+rVV10", "starting_structure": "a guess, made by putting other elements into another crystal's structure, and relaxing or resizing it with learned potentials"}, "values": {"band_gap_eV": 0.33, "gap_type": "indirect", "valence_top_at": "Γ", "conduction_bottom_at": "near k = (0.42, 0, 0.29)", "least_direct_gap_eV": 0.72, "least_direct_gap_at": "Γ", "band_gap_with_spin_orbit_eV": 0.29, "least_direct_gap_with_spin_orbit_eV": 0.68}, "ground_state": {"method": "r²SCAN+rVV10", "program": "dft", "energy_above_hull_meV_per_atom": 6, "band_gap_eV": 0.0, "band_gap_with_spin_orbit_eV": 0.0, "magnetic_order": "none"}, "notes_on_the_results": {"notes": ["In so narrow a gap the coupling may have inverted the bands, which this calculation doesn't check.", "The remaining notes are on the crystal's structure and ground state.", "The ground state's bands, in r²SCAN+rVV10, touch or overlap only slightly, and that functional can close a real gap."]}, "run_times": {"this_property": ["HSE06 single point with band energies, 6 runs (7 atoms): from 12 s (24 k-points, bands at 7 k-points) to 35 s (36 k-points, bands at 5 k-points) on 16 vCPUs, summing to 2.0 min.", "HSE06+SOC single point with band energies, 2 runs (7 atoms, 36 k-points): 1.8 min (bands at 5 k-points) and 2.8 min (bands at 1 k-point) on 16 vCPUs.", "Together these used 1.8 vCPU-hours."]}}